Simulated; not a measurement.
{"material": "P6₃/mmc Re(10-10) on P4₂/mnm MgF₂(101)", "family": "metals on semiconductors and insulators", "design": {"substrate": "MgF2", "film": "Re", "fit": 1}, "method": "One abrupt interface between two stoichiometric slabs in vacuum, at 0 K, with the film strained to the substrate. Indices are on the axes of each space group's standard setting. Each crystal was relaxed beforehand in r²SCAN+rVV10 in VASP. The learned potential PET-MAD ranked its faces and endings, and with D3 chose the arrangement, and but for magnetic metals and some other magnets set the film's thinning and inner displacements and each slab's far face, which DFT holds as they are. r²SCAN+rVV10 in our DFT code (PAW, 480 eV, dipole correction) relaxed up to 6 Å on each side of the interface, and the same atoms of each slab alone, for up to three pairs of endings. The values are those of the pair with the highest work of separation less the cost of its two cuts, which is the potential's less what the bare slabs gain in DFT. Band edges are those of the unstrained bulk crystals in HSE06, plus any spin–orbit shift from r²SCAN in VASP, lined up by the atoms' potentials in each slab's middle, and followed to the interface along any field there.", "check_against_measurements": {"summary": "The barriers were compared with published measurements on 249 pairs, whatever face was measured and with a pair's two barriers related by its measured gap, and were 0.45 eV off for electrons and 0.53 for holes (root mean square), with the largest misses on wide gaps. Their differences between two substrates under one metal beat predicting none, though for electrons only narrowly without the gaps of over 5 eV, but those between two metals on one substrate didn't: they were 0.44 eV off against 0.38, though 70% of those measured at 0.2 eV or more had the right sign. The works were compared with those of 62 pairs, mostly from liquid drops on ceramics or glass and then raised by 28% (the median by which the solid metals' calculated surface energies exceed their liquids' measured surface tensions), and were 0.76 J/m² too high on average, most of all on nitrides, SiC and diamond, and their differences were worse than predicting none (1.04 against 0.54 J/m²). The dipole is unchecked. Where two metals' barriers were calculated to differ by 0.65 eV or more, the measured difference was typically a third of that, so a ranking of metals is the calculation's, and may not hold in real contacts. The 25 electron barriers that were calculated at 0.6 eV or less, with 1.5 eV or more for holes, were 0.5 eV too low on average. About a fifth of the library was added after this comparison: most of its magnets, ordered alloys and semimetals, every crystal of over 24 atoms, and those with Pr, Nd or a noble gas. Eleven electron barriers with those metals, seven of them Cr's, were then 0.77 eV off, or 0.43 without Cr on BN, which was 2.2 eV too low. Three more were stopped unfinished.", "properties": {"electron barrier": {"bar": "missed, with an error in a change of substrate of 0.63 eV, against a bar of 0.40 and 1.31 for predicting no change", "least_change_taken_as_resolved": "0.65 eV"}, "hole barrier": {"bar": "missed, with an error in a change of substrate of 0.80 eV, against a bar of 0.40 and 1.71 for predicting no change", "least_change_taken_as_resolved": "0.8 eV"}}, "failed": {"a barrier's change between two metals on one substrate": "an error of 0.44 eV, against a bar of 0.40 and 0.38 for predicting no change", "work of separation": "an error in a change of 1.04 J/m², against a bar of 0.45 and 0.54 for predicting no change"}}, "known_limit": "Against measurements of liquid metals on crystals with a gap, this method's works of separation did worse than predicting no change. They are those of ideal, clean faces, and can be many times the measured ones, above all on diamond, SiC and nitrides.", "warnings": ["Nothing tests how far the two crystals would react in time, or whether this interface could be grown. Other faces, endings or oxygen contents can give very different values."], "substrate": {"formula": "MgF2", "space_group": "P4_2/mnm", "lattice_lengths_A": [4.586, 4.586, 3.027], "face": "(101)", "cells_in_the_ending": 1, "outer_planes_before_relaxing": "F₂, Mg₂ at 0.8 Å, F₂ at 1.5 Å, F₂ at 2.5 Å", "on_the_relaxed_bare_face": "each element's outermost atom lies at a depth of 0.0 Å for F and 0.8 Å for Mg", "hse06_gap_eV": 9.63, "r2scan_rvv10_gap_without_spin_orbit_coupling_eV": 8.14, "spin_orbit_coupling_included": false, "bare_ionisation_energy_eV": 10.65, "bare_electron_affinity_eV": 1.02}, "film": {"formula": "Re", "space_group": "P6_3/mmc", "lattice_lengths_A": [2.751, 2.751, 4.448], "face": "(10-10)", "cells_in_the_ending": 1, "outer_planes_before_relaxing": "Re, Re at 0.8 Å, Re at 2.4 Å", "note": "The lattice lengths are the unstrained crystal's, and the bare levels the strained film's.", "bare_work_function_eV": 4.81}, "fit": "2 cells of Re(10-10) on 1 of MgF₂(101), with [0001] along [010], in 25.2 Å² and 68 atoms; the film is strained by +3.1% and −0.1% in the plane and −0.6% along its normal", "values": {"electron_barrier_eV": 2.9, "hole_barrier_eV": 6.73, "work_of_separation_J_per_m2": 1.1, "shortest_distance_across_A": 2.22, "interface_dipole_eV": 0.89}, "standard_errors": {}, "definitions": {"electron_barrier_eV": "The substrate's conduction edge less the Fermi level.", "hole_barrier_eV": "The Fermi level less the substrate's valence edge.", "work_of_separation_J_per_m2": "The energy to part the interface into two relaxed slabs, with the film still strained.", "shortest_distance_across_A": "The shortest distance between an atom of the substrate and one of the film.", "interface_dipole_eV": "How far joining raises the film's levels against the substrate's, from where a common vacuum level puts them."}, "search": ["the learned potential PET-MAD, with D3's dispersion, relaxed 32 placings, and has a work of separation of 1.23 J/m² for this one", "MgF₂ ends, before relaxing and in one cell of its face, in F₂, Mg₂ at 0.8 Å, F₂ at 1.5 Å, F₂ at 2.5 Å", "Re ends, before relaxing and in one cell of its face, in Re, Re at 0.8 Å, Re at 2.4 Å"], "other_endings": [], "bonding": "shortest distance across 2.22 Å (Re–F, the film's atom first); contacts within 1.17 times their covalent radii and 0.7 Å of both atoms' shortest: Re–F 7.9 per nm² at 2.22 Å", "structure": {"cell_A": [[4.586, 0.0, 0.0], [0.0, 5.495, 0.0], [0.0, 0.0, 44.8]], "symbols": "F F Mg Mg F F F F Mg Mg F F F F Mg Mg F F F F Mg Mg F F F F Mg Mg F F F F Mg Mg F F F F Mg Mg F F F F Mg Mg F F Re Re Re Re Re Re Re Re Re Re Re Re Re Re Re Re Re Re Re Re", "substrate_atoms": 48, "positions_from_the_learned_potential_A": [[1.38, 5.0, 6.83], [0.91, 2.26, 6.83], [0.13, 0.72, 7.62], [2.16, 3.47, 7.62], [3.19, 1.84, 8.28], [3.69, 4.58, 8.28], [1.39, 3.35, 9.41], [0.9, 0.6, 9.41], [4.57, 4.5, 10.12], [2.31, 1.75, 10.12], [3.19, 0.16, 10.88], [3.69, 2.9, 10.88], [1.39, 1.68, 11.89], [0.9, 4.43, 11.89], [0.0, 2.84, 12.66], [2.29, 0.09, 12.66], [3.2, 4.0, 13.42], [3.68, 1.25, 13.42], [1.39, 0.01, 14.42], [0.9, 2.76, 14.42], [0.0, 1.17, 15.18], [2.29, 3.92, 15.18], [3.2, 2.33, 15.95], [3.68, 5.08, 15.95], [1.39, 3.84, 16.95], [0.9, 1.1, 16.95], [0.0, 5.0, 17.71], [2.29, 2.25, 17.71], [3.2, 0.66, 18.47], [3.68, 3.41, 18.47], [1.39, 2.18, 19.47], [0.9, 4.92, 19.47], [0.0, 3.33, 20.24], [2.29, 0.59, 20.24], [3.19, 4.48, 21.01], [3.69, 1.74, 21.01], [1.42, 0.53, 22.05], [0.87, 3.28, 22.05], [4.57, 1.66, 22.76], [2.31, 4.4, 22.76], [3.13, 2.77, 23.53], [3.75, 0.02, 23.53], [1.46, 4.39, 24.6], [0.84, 1.64, 24.6], [0.04, 5.49, 25.32], [2.25, 2.74, 25.32], [3.13, 1.1, 25.88], [3.76, 3.85, 25.87], [1.18, 5.25, 37.97], [3.48, 3.89, 37.36], [1.18, 3.88, 35.78], [3.47, 2.51, 34.99], [1.18, 5.25, 33.39], [3.48, 3.88, 32.62], [1.17, 3.88, 31.02], [3.47, 2.51, 30.25], [1.19, 5.26, 28.67], [3.45, 3.88, 28.02], [1.18, 2.5, 37.97], [3.48, 1.14, 37.36], [1.18, 1.13, 35.78], [3.47, 5.25, 34.99], [1.18, 2.51, 33.39], [3.47, 1.14, 32.62], [1.19, 1.13, 31.02], [3.47, 5.26, 30.25], [1.18, 2.52, 28.67], [3.52, 1.13, 28.02]], "relaxed_positions_A": [[1.38, 5.0, 6.83], [0.91, 2.26, 6.83], [0.13, 0.72, 7.62], [2.16, 3.47, 7.62], [3.19, 1.84, 8.28], [3.69, 4.58, 8.28], [1.39, 3.35, 9.41], [0.9, 0.6, 9.41], [4.57, 4.5, 10.12], [2.31, 1.75, 10.12], [3.19, 0.16, 10.88], [3.69, 2.9, 10.88], [1.39, 1.68, 11.89], [0.9, 4.43, 11.89], [0.0, 2.84, 12.66], [2.29, 0.09, 12.66], [3.2, 4.0, 13.42], [3.68, 1.25, 13.42], [1.39, 0.01, 14.42], [0.9, 2.76, 14.42], [0.0, 1.17, 15.18], [2.29, 3.92, 15.18], [3.2, 2.33, 15.95], [3.68, 5.08, 15.95], [1.39, 3.84, 16.95], [0.9, 1.1, 16.95], [0.0, 5.0, 17.71], [2.29, 2.25, 17.71], [3.2, 0.66, 18.47], [3.68, 3.41, 18.47], [1.39, 2.18, 19.47], [0.9, 4.92, 19.47], [0.0, 3.33, 20.24], [2.29, 0.59, 20.24], [3.18, 4.48, 20.99], [3.7, 1.73, 20.99], [1.42, 0.53, 22.03], [0.88, 3.27, 22.03], [4.58, 1.66, 22.78], [2.31, 4.4, 22.78], [3.14, 2.77, 23.52], [3.75, 0.02, 23.51], [1.44, 4.36, 24.58], [0.86, 1.61, 24.58], [0.04, 5.47, 25.32], [2.26, 2.72, 25.32], [3.17, 1.12, 25.9], [3.71, 3.87, 25.9], [1.16, 5.29, 38.06], [3.46, 3.93, 37.45], [1.17, 3.93, 35.87], [3.46, 2.55, 35.08], [1.17, 5.3, 33.48], [3.46, 3.93, 32.7], [1.16, 3.93, 31.11], [3.46, 2.56, 30.34], [1.17, 5.31, 28.76], [3.43, 3.92, 28.1], [1.16, 2.55, 38.06], [3.46, 1.18, 37.45], [1.17, 1.18, 35.87], [3.46, 5.3, 35.08], [1.17, 2.55, 33.48], [3.45, 1.18, 32.7], [1.17, 1.18, 31.11], [3.46, 5.3, 30.34], [1.15, 2.56, 28.76], [3.49, 1.17, 28.1]], "largest_force_eV_per_A": 0.007}, "run_times": ["structure search with the learned potential PET-MAD and D3 (68 atoms): 129 s on 16 vCPUs (AMD EPYC).", "r²SCAN+rVV10 potentials and edges of a bulk crystal in our DFT code (6 atoms): 3 s on 16 vCPUs (AMD EPYC).", "HSE06 band edges of a bulk crystal in our DFT code (6 atoms): 5 s on 16 vCPUs (Intel Xeon).", "r²SCAN+rVV10 relaxation of a slab in our DFT code, 3 runs (20 to 68 atoms): 49 to 264 s each on 16 vCPUs (Intel Xeon).", "r²SCAN+rVV10 single point of a slab in our DFT code, 3 runs (20 to 68 atoms): 35 to 83 s each on 16 vCPUs (AMD EPYC, Intel Xeon)."]}